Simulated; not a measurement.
{"material": "I-42m Cu₂CdGeTe₄(001) on P4/nmm CaHCl(001)", "family": "junctions of semiconductors and insulators", "design": {"substrate": "CaHCl", "film": "Cu2CdGeTe4", "fit": 1}, "method": "One abrupt interface between two stoichiometric slabs in vacuum, at 0 K, with the film strained to the substrate. Indices are on the axes of each space group's standard setting. Each crystal was relaxed beforehand in r²SCAN+rVV10 in VASP. The learned potential PET-MAD ranked its faces and endings, and with D3 chose the arrangement, and but for magnetic metals and some other magnets set the film's thinning and inner displacements and each slab's far face, which DFT holds as they are. r²SCAN+rVV10 in our DFT code (PAW, 480 eV, dipole correction) relaxed up to 6 Å on each side of the interface, and the same atoms of each slab alone, for up to three pairs of endings. The values are those of the pair with the highest work of separation less the cost of its two cuts, which is the potential's less what the bare slabs gain in DFT. Band edges are those of the unstrained bulk crystals in HSE06, plus any spin–orbit shift from r²SCAN in VASP, lined up by the atoms' potentials in each slab's middle, and followed to the interface along any field there.", "check_against_measurements": {"summary": "The valence offsets were compared with published measurements on 103 pairs, whatever face was measured, and the conduction offsets on 40, many of them derived from measured gaps. They were 0.91 and 0.93 eV off (root mean square). Half of the valence offsets were within 0.38 eV, but 19 missed by over 1 eV, and the worst by 3.9 eV. Sorted afterwards, those with a face that is said to be made neutral by a partly filled plane, or with a warning of a field, did no better than predicting no change, and those with a gap of over 6 eV were about 1.2 eV off. The work and the dipole are unchecked. About a fifth of the library was added after this comparison: most of its magnets, ordered alloys and semimetals, every crystal of over 24 atoms, and those with Pr, Nd or a noble gas.", "properties": {"valence offset": {"bar": "missed, with a mean error in a change of 0.92 eV, against a bar of 0.35 and 1.76 for predicting no change", "least_change_taken_as_resolved": "0.95 eV"}, "conduction offset": {"bar": "missed, with a mean error in a change of 0.70 eV, against a bar of 0.35 and 1.42 for predicting no change", "least_change_taken_as_resolved": "0.95 eV"}}}, "warnings": ["Spin–orbit coupling may close or invert Cu₂CdGeTe₄'s gap, which these edges don't allow for, so they may be out by a few tenths of an eV.", "Nothing tests how far the two crystals would react in time, or whether this interface could be grown. Other faces, endings or oxygen contents can give very different values."], "caution": "Some of these results are doubtful; see the notes after them.", "substrate": {"formula": "CaHCl", "space_group": "P4/nmm", "lattice_lengths_A": [3.808, 3.808, 6.808], "face": "(001)", "cells_in_the_ending": 1, "outer_planes_before_relaxing": "Cl, Ca at 1.1 Å, H₂ at 2.4 Å", "on_the_relaxed_bare_face": "each element's outermost atom lies at a depth of 0.0 Å for Cl, 1.1 Å for Ca and 2.5 Å for H", "hse06_gap_eV": 4.92, "r2scan_rvv10_gap_without_spin_orbit_coupling_eV": 4.17, "spin_orbit_coupling_included": false, "bare_ionisation_energy_eV": 7.13, "bare_electron_affinity_eV": 2.21}, "film": {"formula": "Cu2CdGeTe4", "space_group": "I-42m", "lattice_lengths_A": [6.153, 6.153, 11.938], "face": "(001)", "cells_in_the_ending": 1, "outer_planes_before_relaxing": "Cu, Te₂ at 1.3 Å, CdGe at 3.0 Å (the cut goes through a plane of Cu₂, and leaves it partly filled, with Cu)", "on_the_relaxed_bare_face": "each element's outermost atom lies at a depth of 0.0 Å for Cu, 0.1 Å for Te, 1.7 Å for Cd and 1.8 Å for Ge", "note": "The lattice lengths are the unstrained crystal's, and the bare levels the strained film's.", "hse06_gap_eV": 0.53, "r2scan_rvv10_gap_without_spin_orbit_coupling_eV": 0.16, "spin_orbit_coupling_included": true, "bare_ionisation_energy_eV": 4.8, "bare_electron_affinity_eV": 4.27}, "fit": "2 cells of Cu₂CdGeTe₄(001) on 5 of CaHCl(001), with [110] along [120], in 72.5 Å² and 154 atoms; the film is strained by −2.1% and −2.1% in the plane and +2.9% along its normal", "values": {"valence_offset_eV": 2.71, "conduction_offset_eV": -1.69, "work_of_separation_J_per_m2": 0.2, "shortest_distance_across_A": 2.86, "interface_dipole_eV": 0.38, "alignment": "straddling (type I), with the lower conduction edge in Cu₂CdGeTe₄ and the higher valence edge in Cu₂CdGeTe₄"}, "standard_errors": {}, "definitions": {"valence_offset_eV": "The film's valence edge less the substrate's.", "conduction_offset_eV": "The film's conduction edge less the substrate's.", "work_of_separation_J_per_m2": "The energy to part the interface into two relaxed slabs, with the film still strained.", "shortest_distance_across_A": "The shortest distance between an atom of the substrate and one of the film.", "interface_dipole_eV": "How far joining raises the film's levels against the substrate's, from where a common vacuum level puts them."}, "search": ["the learned potential PET-MAD, with D3's dispersion, relaxed 32 placings, and has a work of separation of 0.22 J/m² for this one", "CaHCl ends, before relaxing and in one cell of its face, in Cl, Ca at 1.1 Å, H₂ at 2.4 Å", "Cu₂CdGeTe₄ ends, before relaxing and in one cell of its face, in Cu, Te₂ at 1.3 Å, CdGe at 3.0 Å (the cut goes through a plane of Cu₂, and leaves it partly filled, with Cu)"], "other_endings": [], "bonding": "shortest distance across 2.86 Å (Cu–Cl, the film's atom first); contacts within 1.17 times their covalent radii and 0.7 Å of both atoms' shortest: none", "structure": {"cell_A": [[3.808, 7.615, 0.0], [-7.615, 3.808, 0.0], [0.0, 0.0, 57.6]], "symbols": "Cl Ca H H Ca Cl Cl Ca H H Ca Cl Cl Ca H H Ca Cl Cl Ca H H Ca Cl Cl Ca H H Ca Cl Cl Ca H H Ca Cl Cl Ca H H Ca Cl Cl Ca H H Ca Cl Cl Ca H H Ca Cl Cl Ca H H Ca Cl Cl Ca H H Ca Cl Cl Ca H H Ca Cl Cl Ca H H Ca Cl Cl Ca H H Ca Cl Cl Ca H H Ca Cl Cu Te Te Cd Ge Te Te Cu Cu Te Te Cd Ge Te Te Cu Cu Te Te Cd Ge Te Te Cu Cu Te Te Cd Ge Te Te Cu Cu Te Te Cd Ge Te Te Cu Cu Te Te Cd Ge Te Te Cu Cu Te Te Cd Ge Te Te Cu Cu Te Te Cd Ge Te Te Cu", "substrate_atoms": 90, "positions_from_the_learned_potential_A": [[-1.9, 3.81, 7.0], [-3.81, 5.71, 8.15], [-3.81, 3.81, 9.46], [-1.91, 5.71, 9.46], [-1.91, 3.81, 10.77], [-3.81, 5.71, 11.83], [-1.9, 3.81, 13.88], [-3.81, 5.71, 14.94], [-3.81, 3.81, 16.26], [-1.9, 5.71, 16.26], [-1.9, 3.81, 17.58], [-3.81, 5.71, 18.64], [-1.9, 3.81, 20.68], [-3.8, 5.71, 21.76], [-3.8, 3.8, 23.06], [-1.89, 5.71, 23.06], [-1.89, 3.8, 24.37], [-3.74, 5.7, 25.46], [-1.9, 7.62, 7.0], [-3.81, 9.52, 8.15], [-3.81, 7.62, 9.46], [-1.91, 9.52, 9.46], [-1.91, 7.62, 10.77], [-3.81, 9.52, 11.83], [-1.9, 7.62, 13.88], [-3.81, 9.52, 14.94], [-3.81, 7.62, 16.26], [-1.9, 9.52, 16.26], [-1.9, 7.62, 17.58], [-3.81, 9.52, 18.64], [-1.9, 7.62, 20.68], [-3.81, 9.52, 21.75], [-3.8, 7.61, 23.07], [-1.91, 9.52, 23.07], [-1.9, 7.62, 24.39], [-3.87, 9.52, 25.46], [-5.71, 3.81, 7.0], [0.0, 1.91, 8.15], [-0.0, 0.0, 9.46], [-5.71, 5.71, 9.46], [-5.71, 3.81, 10.77], [0.0, 1.9, 11.83], [-5.71, 3.81, 13.88], [0.0, 1.9, 14.94], [0.0, 0.0, 16.26], [-5.71, 5.71, 16.26], [-5.71, 3.81, 17.58], [0.0, 1.9, 18.64], [-5.71, 3.81, 20.68], [0.0, 1.9, 21.75], [-3.81, 11.42, 23.06], [-5.7, 5.71, 23.07], [-5.71, 3.81, 24.39], [0.02, 1.87, 25.47], [1.91, 3.81, 7.0], [0.0, 5.71, 8.15], [-0.0, 3.81, 9.46], [1.9, 5.71, 9.46], [1.9, 3.81, 10.77], [-0.0, 5.71, 11.83], [1.9, 3.81, 13.88], [-0.0, 5.71, 14.94], [0.0, 3.81, 16.26], [1.9, 5.71, 16.26], [1.9, 3.81, 17.58], [-0.0, 5.71, 18.64], [1.9, 3.81, 20.68], [0.0, 5.71, 21.75], [0.0, 3.8, 23.06], [1.89, 5.71, 23.06], [-5.71, 7.6, 24.38], [0.0, 5.7, 25.48], [1.91, 7.62, 7.0], [-3.81, 1.91, 8.15], [-0.0, 7.62, 9.46], [-1.91, 1.91, 9.46], [1.9, 7.62, 10.77], [0.0, 9.52, 11.83], [1.9, 7.62, 13.88], [0.0, 9.52, 14.94], [0.0, 7.62, 16.26], [-1.9, 1.9, 16.26], [1.9, 7.62, 17.58], [0.0, 9.52, 18.64], [1.9, 7.62, 20.68], [-3.81, 1.91, 21.75], [-0.01, 7.62, 23.07], [-1.91, 1.9, 23.05], [1.9, 7.62, 24.37], [-3.82, 1.92, 25.49], [-1.94, 1.77, 50.6], [1.71, 4.92, 50.54], [0.12, 0.53, 50.53], [0.92, 2.73, 48.94], [-2.89, 4.63, 48.8], [-4.71, 5.55, 47.17], [-1.06, 3.71, 47.17], [-0.03, 5.58, 45.78], [-1.94, 1.78, 45.79], [0.02, 0.93, 44.39], [1.82, 4.53, 44.39], [-2.88, 4.63, 42.71], [0.92, 2.72, 42.71], [-0.87, 3.62, 41.03], [-4.89, 5.63, 41.04], [-1.94, 1.77, 39.64], [-0.03, 5.58, 39.64], [1.92, 4.73, 38.25], [-0.08, 0.72, 38.25], [0.93, 2.72, 36.57], [-2.88, 4.63, 36.57], [-4.68, 5.53, 34.89], [-1.08, 3.73, 34.89], [-0.03, 5.58, 33.49], [-1.94, 1.78, 33.5], [0.0, 0.88, 32.11], [1.82, 4.56, 32.11], [-3.02, 4.72, 30.33], [0.83, 2.75, 30.49], [-1.04, 3.45, 28.78], [-4.97, 5.97, 28.71], [-5.72, 3.68, 28.64], [-3.85, 7.48, 50.6], [-4.0, 3.02, 50.54], [-1.78, 6.24, 50.53], [-0.98, 8.44, 48.94], [2.82, 6.53, 48.8], [1.0, 7.46, 47.17], [-2.97, 9.42, 47.17], [-5.74, 3.68, 45.78], [-3.84, 7.49, 45.79], [-1.89, 6.64, 44.39], [-3.89, 2.62, 44.39], [2.83, 6.53, 42.71], [-0.98, 8.43, 42.71], [-2.78, 9.34, 41.03], [0.82, 7.54, 41.04], [-3.84, 7.49, 39.64], [-5.74, 3.68, 39.64], [-3.79, 2.83, 38.25], [-1.99, 6.43, 38.25], [-0.98, 8.43, 36.57], [2.83, 6.53, 36.57], [1.03, 7.43, 34.89], [-2.98, 9.44, 34.89], [-5.74, 3.68, 33.49], [-3.84, 7.49, 33.5], [-1.88, 6.61, 32.11], [-3.88, 2.67, 32.11], [2.95, 6.45, 30.33], [-0.88, 8.4, 30.5], [-2.69, 9.01, 28.72], [1.01, 7.77, 28.79], [-0.01, 5.61, 28.44]], "relaxed_positions_A": [[-1.9, 3.81, 7.0], [-3.81, 5.71, 8.15], [-3.81, 3.81, 9.46], [-1.91, 5.71, 9.46], [-1.91, 3.81, 10.77], [-3.81, 5.71, 11.83], [-1.9, 3.81, 13.88], [-3.81, 5.71, 14.94], [-3.81, 3.81, 16.26], [-1.9, 5.71, 16.26], [-1.9, 3.81, 17.58], [-3.81, 5.71, 18.64], [-1.9, 3.81, 20.68], [-3.8, 5.71, 21.74], [-3.81, 3.8, 23.04], [-1.89, 5.71, 23.05], [-1.9, 3.8, 24.34], [-3.75, 5.7, 25.46], [-1.9, 7.62, 7.0], [-3.81, 9.52, 8.15], [-3.81, 7.62, 9.46], [-1.91, 9.52, 9.46], [-1.91, 7.62, 10.77], [-3.81, 9.52, 11.83], [-1.9, 7.62, 13.88], [-3.81, 9.52, 14.94], [-3.81, 7.62, 16.26], [-1.9, 9.52, 16.26], [-1.9, 7.62, 17.58], [-3.81, 9.52, 18.64], [-1.9, 7.62, 20.68], [-3.81, 9.52, 21.74], [-3.81, 7.61, 23.05], [-1.91, 9.52, 23.05], [-1.9, 7.62, 24.35], [-3.87, 9.53, 25.46], [-5.71, 3.81, 7.0], [0.0, 1.91, 8.15], [-0.0, 0.0, 9.46], [-5.71, 5.71, 9.46], [-5.71, 3.81, 10.77], [0.0, 1.9, 11.83], [-5.71, 3.81, 13.88], [0.0, 1.9, 14.94], [0.0, 0.0, 16.26], [-5.71, 5.71, 16.26], [-5.71, 3.81, 17.58], [0.0, 1.9, 18.64], [-5.71, 3.81, 20.68], [0.0, 1.9, 21.73], [-3.81, 11.42, 23.04], [-5.7, 5.71, 23.05], [-5.71, 3.8, 24.35], [0.02, 1.87, 25.47], [1.91, 3.81, 7.0], [0.0, 5.71, 8.15], [-0.0, 3.81, 9.46], [1.9, 5.71, 9.46], [1.9, 3.81, 10.77], [0.0, 5.71, 11.83], [1.9, 3.81, 13.88], [0.0, 5.71, 14.94], [0.0, 3.81, 16.26], [1.9, 5.71, 16.26], [1.9, 3.81, 17.58], [0.0, 5.71, 18.64], [1.9, 3.81, 20.68], [0.0, 5.71, 21.73], [0.0, 3.8, 23.05], [1.89, 5.71, 23.05], [-5.71, 7.6, 24.35], [-0.0, 5.7, 25.52], [1.91, 7.62, 7.0], [-3.81, 1.91, 8.15], [-0.0, 7.62, 9.46], [-1.91, 1.91, 9.46], [1.9, 7.62, 10.77], [0.0, 9.52, 11.83], [1.9, 7.62, 13.88], [0.0, 9.52, 14.94], [0.0, 7.62, 16.26], [-1.9, 1.9, 16.26], [1.9, 7.62, 17.58], [0.0, 9.52, 18.64], [1.9, 7.62, 20.68], [-3.81, 1.9, 21.73], [-0.0, 7.61, 23.06], [-1.9, 1.9, 23.04], [1.9, 7.62, 24.34], [-3.82, 1.93, 25.49], [-1.94, 1.77, 50.62], [1.72, 4.93, 50.56], [0.12, 0.54, 50.56], [0.92, 2.73, 48.97], [-2.89, 4.63, 48.83], [-4.71, 5.56, 47.2], [-1.06, 3.71, 47.2], [-0.03, 5.59, 45.81], [-1.94, 1.78, 45.82], [0.02, 0.93, 44.42], [1.82, 4.53, 44.42], [-2.88, 4.63, 42.74], [0.93, 2.73, 42.74], [-0.87, 3.63, 41.06], [-4.89, 5.64, 41.06], [-1.93, 1.78, 39.67], [-0.03, 5.59, 39.67], [1.92, 4.74, 38.28], [-0.08, 0.73, 38.28], [0.93, 2.73, 36.6], [-2.88, 4.63, 36.6], [-4.68, 5.54, 34.91], [-1.08, 3.74, 34.92], [-0.03, 5.59, 33.52], [-1.94, 1.78, 33.53], [0.01, 0.89, 32.14], [1.82, 4.57, 32.15], [-2.99, 4.71, 30.38], [0.83, 2.77, 30.51], [-1.04, 3.46, 28.79], [-4.96, 5.96, 28.76], [-5.72, 3.69, 28.64], [-3.85, 7.49, 50.62], [-4.0, 3.02, 50.56], [-1.78, 6.25, 50.56], [-0.98, 8.44, 48.97], [2.83, 6.54, 48.83], [1.01, 7.47, 47.2], [-2.96, 9.43, 47.2], [-5.74, 3.69, 45.81], [-3.84, 7.5, 45.82], [-1.89, 6.65, 44.42], [-3.89, 2.63, 44.42], [2.83, 6.54, 42.74], [-0.98, 8.44, 42.74], [-2.78, 9.34, 41.06], [0.83, 7.54, 41.06], [-3.84, 7.49, 39.67], [-5.74, 3.69, 39.67], [-3.79, 2.84, 38.28], [-1.99, 6.44, 38.28], [-0.98, 8.44, 36.6], [2.83, 6.54, 36.6], [1.03, 7.44, 34.91], [-2.98, 9.45, 34.92], [-5.74, 3.69, 33.52], [-3.84, 7.5, 33.53], [-1.88, 6.61, 32.15], [-3.88, 2.67, 32.14], [2.94, 6.46, 30.37], [-0.88, 8.4, 30.52], [-2.7, 9.03, 28.76], [1.0, 7.75, 28.79], [-0.02, 5.6, 28.37]], "largest_force_eV_per_A": 0.05}, "notes_on_the_results": {"known_limit": "Our DFT code often warns that a k-mesh, which is shifted off Γ, lacks the crystal's symmetry. For 107 bulk crystals with that warning, the HSE06 gaps were within 0.1 eV of VASP's. Its effect on the slabs is untested. ", "warnings": ["Cu₂CdGeTe₄'s bare levels, and so the dipole, are those of its partly filled plane, and may be far from a real surface's. So may the line-up, where the crystals hardly bond.", "The joined cell has rearranged, moving an atom of Cu in Cu₂CdGeTe₄ by 1.3 Å, and another search could end elsewhere.", "Alone, the slab of Cu₂CdGeTe₄ has rearranged, moving an atom of Cu by 1.3 Å, much as in the joined cell. Its bare levels are that slab's, and the work is measured against it."]}, "run_times": ["structure search with the learned potential PET-MAD and D3 (154 atoms): 163 s on 16 vCPUs (Intel Xeon).", "r²SCAN+rVV10 potentials and edges of a bulk crystal in our DFT code, 2 runs (6 to 8 atoms): 4 to 7 s each on 16 vCPUs (AMD EPYC).", "HSE06 band edges of a bulk crystal in our DFT code, 2 runs (6 to 8 atoms): 6 to 37 s each on 16 vCPUs (AMD EPYC).", "r²SCAN+rVV10 relaxation of a slab in our DFT code, 3 runs (64 to 154 atoms): 26 to 289 s each on 16 vCPUs (AMD EPYC, Intel Xeon).", "r²SCAN+rVV10 single point of a slab in our DFT code, 3 runs (64 to 154 atoms): 38 to 506 s each on 16 vCPUs (AMD EPYC, Intel Xeon)."]}